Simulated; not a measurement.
{"material": "amorphous As₂₇Te₆₄.₂Se₈.₈", "family": "chalcogenide glasses", "design": {"Ge": 0, "As": 27, "Sb": 0, "Si": 0, "Ga": 0, "chalcogens": {"Te": 88, "Se": 12}}, "nominal_atomic_percent": {"As": 27, "Te": 64.24, "Se": 8.76}, "method": "One small cell of this glass, which a learned potential quenched from the melt. r²SCAN-D3 in the DFT code relaxed the atoms without spin, in a cell whose volume the potential had set, and HSE06 was run on the result. A gap lies between a cell's highest filled and lowest empty levels at Γ. The gap without tail states leaves about four orbitals per hundred atoms out of each band. The formation energy is from the elements' crystals, with no correction. The quench is many orders of magnitude faster than any real melt's, and the glass has no hydrogen or pores, so a deposited film may be denser or lighter. This composition may crystallise or unmix when it is really melted. In tests r²SCAN-D3 lowered the potential's resting cells by 20 to 75 meV/atom, so the potential's structures are approximate.", "check_against_measurements": "None of these values has been checked against measurements.", "atoms_in_the_cell": {"As": 22, "Se": 7, "Te": 52}, "shows_crystalline_order": false, "formation_energy_ev_per_atom": 0.094, "r2scan_gap_ev": 0.657, "r2scan_gap_without_tail_states_ev": 1.053, "hse06_gap_ev": 0.968, "hse06_gap_without_tail_states_ev": 1.4, "relaxation": {"converged": true, "steps": 33, "energy_change_ev": -3.877, "largest_force_left_ev_per_angstrom": 0.052}, "structure_from_the_learned_potential": {"cubic_cell_side_angstrom": 13.93, "positions_angstrom": {"As": [[6.963, 8.363, 10.748], [13.74, 12.472, 12.465], [3.338, 2.214, 11.466], [2.991, 11.865, 6.125], [6.777, 1.32, 12.861], [10.513, 12.843, 10.677], [2.445, 9.477, 13.417], [12.946, 13.13, 10.153], [13.109, 11.44, 6.631], [2.488, 1.091, 7.857], [0.737, 7.7, 10.432], [12.943, 7.3, 7.178], [0.059, 13.823, 4.57], [7.827, 11.921, 13.866], [7.314, 13.223, 4.394], [3.243, 3.424, 8.315], [12.367, 10.404, 12.352], [9.015, 8.684, 13.519], [13.903, 1.344, 7.758], [7.654, 0.217, 1.031], [9.409, 5.175, 1.301], [1.494, 8.272, 2.955]], "Se": [[4.57, 10.512, 4.893], [6.651, 8.284, 13.166], [2.429, 13.419, 4.329], [13.422, 0.299, 2.25], [0.796, 5.63, 7.321], [4.419, 1.084, 13.315], [2.459, 0.373, 10.143]], "Te": [[12.775, 7.98, 2.459], [10.869, 13.363, 13.73], [1.798, 10.584, 1.757], [5.561, 10.991, 0.952], [2.59, 6.423, 5.688], [12.215, 7.008, 9.708], [2.65, 4.207, 2.078], [1.827, 0.358, 1.183], [5.963, 1.188, 5.675], [5.307, 10.347, 10.117], [10.219, 6.246, 12.843], [5.421, 13.447, 2.366], [6.119, 0.306, 8.322], [4.07, 6.257, 11.959], [10.429, 2.677, 0.74], [4.896, 6.311, 9.228], [6.93, 12.907, 11.57], [11.488, 10.88, 0.974], [9.594, 1.463, 10.373], [10.245, 1.897, 3.426], [11.076, 5.803, 6.032], [9.25, 5.697, 8.601], [10.554, 11.883, 3.767], [3.936, 3.943, 5.83], [12.752, 5.442, 3.6], [1.004, 2.061, 12.999], [11.251, 9.901, 5.514], [9.238, 9.678, 10.989], [8.572, 3.942, 4.33], [6.987, 4.496, 0.422], [6.484, 6.672, 5.879], [2.224, 11.557, 11.799], [13.366, 3.461, 9.266], [6.518, 7.704, 3.307], [8.217, 8.133, 7.481], [9.144, 7.956, 2.688], [0.043, 4.093, 1.158], [9.464, 11.901, 8.348], [5.688, 2.861, 9.346], [1.548, 5.325, 11.31], [6.809, 11.124, 5.96], [12.066, 2.455, 11.531], [6.203, 3.365, 2.881], [3.699, 8.736, 8.513], [13.914, 2.42, 5.383], [3.071, 6.827, 1.303], [10.152, 13.829, 6.394], [13.927, 8.316, 12.939], [13.219, 10.693, 9.165], [9.838, 2.386, 7.718], [1.184, 9.943, 5.86], [8.152, 5.074, 11.315]]}}, "structure_relaxed_by_dft": {"cubic_cell_side_angstrom": 13.93, "positions_angstrom": {"As": [[7.014, 8.704, 9.998], [0.061, 11.883, 12.885], [2.925, 1.539, 11.527], [3.161, 11.91, 6.192], [6.46, 1.42, 12.857], [10.934, 13.223, 11.017], [3.203, 9.594, 0.149], [13.431, 13.065, 10.725], [13.344, 11.675, 7.0], [2.41, 0.944, 7.924], [0.747, 7.792, 10.53], [12.909, 7.441, 6.632], [0.116, 13.448, 4.599], [8.244, 12.307, 13.753], [7.236, 13.331, 4.106], [3.323, 3.143, 8.575], [12.393, 9.96, 12.586], [8.809, 8.782, 13.231], [13.872, 1.368, 8.048], [7.376, 0.414, 1.03], [9.027, 5.564, 1.489], [1.444, 8.092, 3.196]], "Se": [[4.605, 10.487, 4.89], [6.53, 8.111, 13.034], [2.554, 13.637, 4.554], [13.523, 0.16, 2.324], [0.362, 5.659, 5.848], [4.272, 0.458, 13.204], [2.74, 13.631, 9.972]], "Te": [[12.791, 7.92, 2.504], [10.75, 13.11, 0.211], [1.868, 10.513, 2.172], [5.693, 10.419, 0.713], [2.889, 6.355, 6.065], [12.463, 7.139, 9.281], [2.213, 4.059, 2.211], [2.049, 0.363, 1.467], [5.967, 1.368, 5.37], [5.268, 10.628, 9.648], [9.91, 6.357, 12.725], [5.298, 12.944, 2.174], [5.92, 13.909, 7.811], [3.89, 6.43, 12.083], [9.91, 2.47, 0.309], [4.984, 6.441, 9.523], [7.497, 13.323, 11.461], [11.51, 10.473, 1.072], [10.439, 1.957, 11.137], [10.491, 2.205, 3.012], [10.805, 6.106, 5.962], [9.233, 5.215, 8.742], [10.791, 12.635, 4.093], [3.623, 3.698, 6.015], [12.11, 5.203, 2.867], [0.778, 1.409, 13.081], [11.493, 10.429, 5.622], [9.107, 10.057, 10.911], [8.437, 3.933, 3.939], [6.466, 5.457, 0.652], [6.903, 6.505, 6.222], [2.38, 11.041, 12.038], [13.393, 3.948, 8.581], [6.297, 7.635, 3.785], [8.408, 8.352, 7.77], [8.821, 7.933, 2.724], [13.707, 4.037, 0.907], [10.434, 12.584, 8.284], [5.8, 2.402, 9.184], [1.635, 5.304, 10.837], [6.824, 11.367, 5.793], [12.94, 3.642, 11.273], [6.126, 3.327, 2.537], [3.707, 8.624, 8.387], [13.436, 1.892, 5.514], [2.947, 6.696, 1.558], [9.383, 0.098, 6.082], [13.704, 7.755, 13.032], [13.004, 10.743, 9.454], [9.821, 2.448, 8.48], [1.293, 10.085, 5.968], [7.903, 5.062, 11.293]]}}, "run_times": ["a learned potential's quench at 0.5 K/ps in LAMMPS, 4 melts to a run, 4 runs (400 atoms): 4,022 to 5,365 s each on 4 vCPUs (AMD EPYC, Intel Xeon).", "a learned potential's quench of 6 small cells in LAMMPS (81 atoms): 199 s on 4 vCPUs (AMD EPYC).", "r²SCAN-D3 relaxation, 6 runs (81 atoms): 356 to 1,059 s each on 16 vCPUs (AMD EPYC, Intel Xeon).", "r²SCAN-D3 single point, 6 runs (81 atoms): 9 to 55 s each on 16 vCPUs (AMD EPYC, Intel Xeon).", "HSE06 single point, 6 runs (81 atoms): 30 to 94 s each on 16 vCPUs (AMD EPYC, Intel Xeon)."]}